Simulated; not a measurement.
{"property": "nucleation of a metal on a surface: a small cluster, flat against heaped", "metal": "Sb", "atoms": 2, "substrate": "Si(100)-(2×1), with one H on each dimer atom", "series": ["Sb clusters on Si(100)-(2×1), with one H on each dimer atom, by the number of atoms", "Clusters of 2 atoms on Si(100)-(2×1), with one H on each dimer atom, by the metal", "Clusters of 2 Sb atoms, by the substrate"], "slab": "The slab was cut from the bulk crystal, with 7 atomic layers and an H-capped back. The lowest 2 layers and their H are held. Its cell has 80 atoms. This is the flat monohydride, whereas a wafer that was last cleaned in HF is rougher and richer in H.", "method": "Plane-wave PAW DFT, with a dipole correction, a 2×2 k-mesh shifted off Γ and 0.03 eV of Gaussian smearing, from which the energies are extrapolated to none. r²SCAN+rVV10 (cutoff 510 eV) chose the structures. PBEsol (510 eV) and rev-vdW-DF2 (510 eV) relaxed those again wherever they give a value, with no wider search. All are on r²SCAN+rVV10's lattice. HSE06+D3(BJ) (510 eV) gives single points on r²SCAN+rVV10's structures. In the DFT code each final energy had a search for lower electronic states with collinear spins, which doesn't try every magnetic order. There is no spin–orbit, zero-point or thermal term, and no vibrations were calculated. The free atom is in each method's lowest state, which needn't be the real atom's.", "search": "The learned potentials PET-MAD-S v1.6.0 and PET-OMat-S v1.0.0 (with D3) and a third one relaxed 350 random, grown and altered starts, and any that split or came within 4.3 Å of its periodic image was dropped. r²SCAN+rVV10 at 450 eV on a 1×1 k-mesh shifted off Γ began to relax 20 of their low structures, and went on with 9, of which 5 had the full settings. A potential also chose some of the relaxations' steps, but every structure here ends on DFT's own forces (at most 0.06 eV/Å, or 0.08 in the other relaxed methods).", "definitions": "A cluster is heaped if an atom sits on top of others, or stands over 1.2 Å above one and clearly further from the slab, so an upright one counts. Any other is called flat, and can be tilted, puckered or even three-dimensional. Either may be a saddle. One under which a bond of the slab has parted counts apart, as reacted. Reactions, alloying and defects weren't searched for. But for their difference, the energies are of the lower of flat and heaped, and a positive binding is a gain.", "known_errors": "This method missed our own marks against measurements. In r²SCAN+rVV10, dimers' binding on metals had a median error of 47% (0.09 eV; always guessing the measured median gives 34%), too strong in 6 of 14, with the right sign in 10 of 11 changes over 0.1 eV. Lone atoms' binding, nearly all on metals, had a median error of 26% (0.53 eV; always guessing the measured median gives 15%), too strong in 21 of 26, with the right sign in 48 of 62 changes over 0.1 eV. Whether the flat cluster of six is the lower gave the observed wetting in 50 of 59 pairs, and wrongly said 'wets' in 9 and 'does not wet' in 0, while guessing that metals alone are wetted gets 50. No nitride, silica or passivated face was among these. A search of twice the effort from another seed, on 25 random pairs of this sort, ended over 0.1 eV lower for 8 of 129 structures and as much higher for 1 (by at most 1.2 eV, or 11% of that one's binding against free atoms). It found 6 forms that the first hadn't, and missed 3. With a denser mesh (and a metal one layer thicker) or a wider sheet, the binding per atom of 12 clusters of four against free atoms moved by at most 0.09 eV (2%). Heaped less flat moved by at most 0.11 eV (10% of its mean size), but for one case whose new search missed the lowest heap, by 2.0 eV.", "doubts": ["Some of these results are doubtful; see the notes after them."], "energies_eV": {"heaped less flat, for the whole cluster (positive if flat is lower)": {"r²SCAN+rVV10": -0.02, "PBEsol": -0.04, "rev-vdW-DF2": -0.01, "HSE06+D3(BJ)": -0.05}, "binding per atom, against lone adatoms": {"r²SCAN+rVV10": 1.32, "PBEsol": 1.0, "rev-vdW-DF2": 1.31, "HSE06+D3(BJ)": 1.2}, "binding of the last atom, against a lone adatom": {"r²SCAN+rVV10": 2.65, "PBEsol": 2.01, "rev-vdW-DF2": 2.62, "HSE06+D3(BJ)": 2.4}, "binding per atom, against free atoms": {"r²SCAN+rVV10": 1.55, "PBEsol": 1.86, "rev-vdW-DF2": 1.8, "HSE06+D3(BJ)": 1.65}}, "agreement_on_the_sign": {"heaped less flat, for the whole cluster (positive if flat is lower)": "too close to tell, as a value is within 0.05 eV of zero", "binding per atom, against lone adatoms": "all 4 methods agree"}, "reacted_over_the_lowest_intact_in_r²SCAN+rVV10_eV": -1.21, "structures_in_r²SCAN+rVV10": {"surface_cell_ang": [[10.87, 0.0], [0.0, 10.87]], "flat": {"shape": "a line", "raised_atoms": 0, "distances_between_neighbours_ang": [2.48], "each_atom's_nearest_in_the_slab_ang": ["H 3.18, H 3.18", "H 3.17, H 3.18"], "heights_over_the_clean_slab's_highest_atom_but_H_ang": [3.84, 3.84], "largest_move_of_a_slab_atom_but_H_ang": 0.01, "bader_charge_e": 0.04, "atoms'_Hirshfeld_moments_muB": [0.0, 0.0], "moment_of_the_cell_muB": 0.0, "highest_filled_and_lowest_empty_level_on_the_mesh_from_the_vacuum_eV": [-5.31, -3.62], "binding_within_the_cluster_lifted_off_and_frozen_eV": 2.83, "binding_of_that_frozen_cluster_to_the_slab_eV": 0.25, "distance_to_its_periodic_image_ang": 9.3, "atoms_from_its_middle_ang": ["Sb -0.88 0.88 0.00", "Sb 0.88 -0.88 0.00"], "nearest_slab_atoms_ang": ["H -0.15 -2.62 -2.45", "H 0.15 2.62 -2.45", "H 2.62 0.15 -2.45", "H -2.62 -0.15 -2.45"]}, "heaped": {"shape": "a line", "raised_atoms": 1, "distances_between_neighbours_ang": [2.48], "each_atom's_nearest_in_the_slab_ang": ["H 4.48", "H 3.07, H 3.07, H 3.07, H 3.07"], "heights_over_the_clean_slab's_highest_atom_but_H_ang": [4.83, 2.35], "largest_move_of_a_slab_atom_but_H_ang": 0.03, "bader_charge_e": 0.03, "atoms'_Hirshfeld_moments_muB": [0.0, 0.0], "moment_of_the_cell_muB": 0.0, "highest_filled_and_lowest_empty_level_on_the_mesh_from_the_vacuum_eV": [-5.34, -3.65], "binding_within_the_cluster_lifted_off_and_frozen_eV": 2.83, "binding_of_that_frozen_cluster_to_the_slab_eV": 0.27, "distance_to_its_periodic_image_ang": 10.9, "atoms_from_its_middle_ang": ["Sb -0.01 -0.02 1.24", "Sb 0.01 0.02 -1.24"], "nearest_slab_atoms_ang": ["H 0.14 -2.89 -2.19", "H -2.91 0.16 -2.19", "H 2.92 -0.11 -2.19", "H -0.13 2.94 -2.19"]}, "reacted": {"shape": "a line", "distances_between_neighbours_ang": [2.87], "each_atom's_nearest_in_the_slab_ang": ["H 1.72, Si 2.62", "H 1.72, Si 2.62"], "heights_over_the_clean_slab's_highest_atom_but_H_ang": [2.58, 2.58], "slab_bonds_parted": {"H–Si": 2}, "largest_move_of_a_slab_atom_but_H_ang": 0.03, "bader_charge_e": 0.6, "atoms'_Hirshfeld_moments_muB": [0.0, 0.0], "moment_of_the_cell_muB": 0.0, "highest_filled_and_lowest_empty_level_on_the_mesh_from_the_vacuum_eV": [-5.23, -3.52], "distance_to_its_periodic_image_ang": 9.0, "atoms_from_its_middle_ang": ["Sb -0.98 1.05 0.00", "Sb 0.98 -1.05 0.00"], "nearest_slab_atoms_ang": ["H 2.23 0.13 0.05", "H -2.23 -0.13 0.05", "Si -0.85 0.84 -2.61", "Si 0.85 -0.84 -2.61"]}}, "states_in_HSE06+D3(BJ)": {"flat": {"moment_of_the_cell_muB": 0.0, "highest_filled_and_lowest_empty_level_on_the_mesh_from_the_vacuum_eV": [-5.54, -3.43]}, "heaped": {"moment_of_the_cell_muB": 0.0, "highest_filled_and_lowest_empty_level_on_the_mesh_from_the_vacuum_eV": [-5.58, -3.46]}, "clean slab": {"band_edges_from_the_vacuum_on_a_2x2_mesh_through_Gamma_eV": [-5.43, -3.59]}, "D3's_part_of_heaped_less_flat_which_can_jump_with_coordination_eV": -0.08}, "lone_adatom": {"binding_against_the_free_atom_eV": {"r²SCAN+rVV10": 0.22, "PBEsol": 0.86, "rev-vdW-DF2": 0.49, "HSE06+D3(BJ)": 0.45}, "in_r²SCAN+rVV10": {"each_atom's_nearest_in_the_slab_ang": ["H 2.71, H 2.71, Si 2.81, Si 2.81, Si 2.95, Si 2.96"], "heights_over_the_clean_slab's_highest_atom_but_H_ang": [0.56], "largest_move_of_a_slab_atom_but_H_ang": 0.13, "bader_charge_e": 0.01, "atoms'_Hirshfeld_moments_muB": [0.5], "moment_of_the_cell_muB": 1.0, "highest_filled_and_lowest_empty_level_on_the_mesh_from_the_vacuum_eV": [-4.53, -3.92]}}, "free_atom's_unpaired_electrons": {"r²SCAN+rVV10": 3.0, "PBEsol": 3.0, "rev-vdW-DF2": 3.0, "HSE06+D3(BJ)": 3.0}, "clean_slab_in_r²SCAN+rVV10": {"band_edges_from_the_vacuum_on_a_2x2_mesh_through_Gamma_eV": [-5.19, -3.77]}, "notes_on_the_results": {"doubts": ["With 1 and 2 Sb a reacted structure lies lower in r²SCAN+rVV10, so the intact ones that the energies use are only metastable."]}, "run_times": ["relaxations with a learned potential, and not DFT, 6 runs (81 to 82 atoms): 1 to 9 s each on one shared H100.", "search for a cluster's structures on the learned potential PET-MAD-S v1.6.0, 2 runs (81 to 82 atoms): 339 to 419 s each on 8 vCPUs (AMD EPYC).", "search for a cluster's structures on the learned potential PET-OMat-S v1.0.0, 2 runs (81 to 82 atoms): 111 to 179 s each on 8 vCPUs (Intel Xeon).", "r²SCAN+rVV10 points of a first look at a cluster, in the DFT code, 14 runs (81 to 82 atoms): 68 to 245 s each on 8 vCPUs (AMD EPYC, AMD EPYC 9755, Intel Xeon).", "r²SCAN+rVV10 points of a first look at a cluster (first steps chosen on PET-MAD-S v1.6.0, corrected to them), in the DFT code, 9 runs (81 to 82 atoms): 79 to 192 s each on 8 vCPUs (AMD EPYC, AMD EPYC 9755, Intel Xeon).", "r²SCAN+rVV10 points of a first look at a cluster (first steps chosen on PET-OMat-S v1.0.0, corrected to them), in the DFT code, 9 runs (81 to 82 atoms): 74 to 194 s each on 8 vCPUs (AMD EPYC, AMD EPYC 9755, Intel Xeon).", "r²SCAN+rVV10 points that relax a cluster (first steps chosen on PET-OMat-S v1.0.0, corrected to them), in the DFT code, 3 runs (81 to 82 atoms): 70 to 184 s each on 8 vCPUs (Intel Xeon).", "r²SCAN+rVV10 points that relax a cluster (first steps chosen on PET-MAD-S v1.6.0, corrected to them), in the DFT code, 3 runs (81 to 82 atoms): 59 to 191 s each on 8 vCPUs (AMD EPYC, Intel Xeon).", "r²SCAN+rVV10 points that relax a cluster, with the search for lower states, in the DFT code, 4 runs (82 atoms): 90 to 169 s each on 16 vCPUs (AMD EPYC, Intel Xeon).", "r²SCAN+rVV10 points that relax a cluster, with the search for lower states (first steps chosen on PET-MAD-S v1.6.0, corrected to them), in the DFT code, 3 runs (81 to 82 atoms): 131 to 226 s each on 16 vCPUs (AMD EPYC, Intel Xeon).", "PBEsol points that relax a cluster, with the search for lower states, in the DFT code, 2 runs (82 atoms): 77 to 87 s each on 16 vCPUs (AMD EPYC).", "rev-vdW-DF2 points that relax a cluster, with the search for lower states, in the DFT code, 2 runs (82 atoms): 83 to 171 s each on 16 vCPUs (AMD EPYC, Intel Xeon).", "HSE06+D3(BJ) single point of a cluster on its slab, with the search for lower states, in the DFT code, 3 runs (81 to 82 atoms): 34 to 42 s each on one H100.", "r²SCAN+rVV10 single points of a cluster lifted off its slab, with the search for lower states, in the DFT code, 2 runs (2 atoms): 41 to 47 s each on 8 vCPUs (AMD EPYC).", "r²SCAN+rVV10 relaxation of a clean slab (80 atoms): 55 s on 16 vCPUs (AMD EPYC).", "test of whether clusters break a slab's bonds, on the learned potential PET-MAD-S v1.6.0 (84 atoms): 122 s on 4 vCPUs (Intel Xeon).", "test of whether clusters break a slab's bonds, on the learned potential PET-OMat-S v1.0.0 (84 atoms): 133 s on 4 vCPUs (AMD EPYC).", "drawing of a cluster's random starts, 14 runs (81 to 86 atoms): 3 to 5 s each on 4 vCPUs (Intel Xeon).", "r²SCAN+rVV10 points that relax a cluster, with the search for lower states (first steps chosen on PET-OMat-S v1.0.0, corrected to them), in the DFT code (81 atoms): 205 s on 16 vCPUs (Intel Xeon).", "PBEsol relaxation of a clean slab, 2 runs (80 atoms): 13 to 35 s each on 16 vCPUs (AMD EPYC).", "PBEsol points that relax a cluster, with the search for lower states (first steps chosen on PET-OMat-S v1.0.0, corrected to them), in the DFT code (81 atoms): 237 s on 16 vCPUs (Intel Xeon).", "rev-vdW-DF2 relaxation of a clean slab, 2 runs (80 atoms): 22 to 52 s each on 16 vCPUs (AMD EPYC).", "rev-vdW-DF2 points that relax a cluster, with the search for lower states (first steps chosen on PET-OMat-S v1.0.0, corrected to them), in the DFT code (81 atoms): 87 s on 16 vCPUs (AMD EPYC).", "r²SCAN+rVV10 single point of a clean slab, with the search for lower states, in the DFT code (80 atoms): 62 s on 16 vCPUs (AMD EPYC).", "r²SCAN+rVV10 states of a free atom in the DFT code (1 atoms): 122 s on 8 vCPUs (AMD EPYC).", "r²SCAN+rVV10 single point of a clean slab, for its band edges, in the DFT code (80 atoms): 10 s on one H200.", "PBEsol single point of a clean slab, with the search for lower states, in the DFT code (80 atoms): 42 s on 16 vCPUs (AMD EPYC).", "PBEsol states of a free atom in the DFT code (1 atoms): 46 s on 8 vCPUs (Intel Xeon).", "rev-vdW-DF2 single point of a clean slab, with the search for lower states, in the DFT code (80 atoms): 49 s on 16 vCPUs (AMD EPYC).", "rev-vdW-DF2 states of a free atom in the DFT code (1 atoms): 109 s on 8 vCPUs (Intel Xeon).", "HSE06+D3(BJ) single point of a clean slab, with the search for lower states, in the DFT code (80 atoms): 26 s on one H200.", "HSE06+D3(BJ) states of a free atom in the DFT code (1 atoms): 38 s on 8 vCPUs (Intel Xeon).", "HSE06+D3(BJ) single point of a clean slab, for its band edges, in the DFT code (80 atoms): 11 s on one H100."]}